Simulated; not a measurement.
{"material": "P-3m1 SrMg₂Sb₂(10-11) on P2₁2₁2₁ BaGeO₃(001)", "family": "junctions of semiconductors and insulators", "design": {"substrate": "BaGeO3", "film": "SrMg2Sb2", "fit": 1}, "method": "One abrupt interface between two stoichiometric slabs in vacuum, at 0 K, with the film strained to the substrate. Indices are on the axes of each space group's standard setting. Each crystal was relaxed beforehand in r²SCAN+rVV10 in VASP. The learned potential PET-MAD ranked its faces and endings, and with D3 chose the arrangement, and but for magnetic metals and some other magnets set the film's thinning and inner displacements and each slab's far face, which DFT holds as they are. r²SCAN+rVV10 in our DFT code (PAW, 480 eV, dipole correction) relaxed up to 6 Å on each side of the interface, and the same atoms of each slab alone, for up to three pairs of endings. The values are those of the pair with the highest work of separation less the cost of its two cuts, which is the potential's less what the bare slabs gain in DFT. Band edges are those of the unstrained bulk crystals in HSE06, plus any spin–orbit shift from r²SCAN in VASP, lined up by the atoms' potentials in each slab's middle, and followed to the interface along any field there.", "check_against_measurements": {"summary": "The valence offsets were compared with published measurements on 103 pairs, whatever face was measured, and the conduction offsets on 40, many of them derived from measured gaps. They were 0.91 and 0.93 eV off (root mean square). Half of the valence offsets were within 0.38 eV, but 19 missed by over 1 eV, and the worst by 3.9 eV. Sorted afterwards, those with a face that is said to be made neutral by a partly filled plane, or with a warning of a field, did no better than predicting no change, and those with a gap of over 6 eV were about 1.2 eV off. The work and the dipole are unchecked. About a fifth of the library was added after this comparison: most of its magnets, ordered alloys and semimetals, every crystal of over 24 atoms, and those with Pr, Nd or a noble gas.", "properties": {"valence offset": {"bar": "missed, with a mean error in a change of 0.92 eV, against a bar of 0.35 and 1.76 for predicting no change", "least_change_taken_as_resolved": "0.95 eV"}, "conduction offset": {"bar": "missed, with a mean error in a change of 0.70 eV, against a bar of 0.35 and 1.42 for predicting no change", "least_change_taken_as_resolved": "0.95 eV"}}}, "warnings": ["Nothing tests how far the two crystals would react in time, or whether this interface could be grown. Other faces, endings or oxygen contents can give very different values."], "substrate": {"formula": "BaGeO3", "space_group": "P2_12_12_1", "lattice_lengths_A": [4.594, 5.7, 12.793], "face": "(001)", "cells_in_the_ending": 1, "outer_planes_before_relaxing": "O, Ba at 0.5 Å, GeO at 1.2 Å, O at 1.6 Å", "on_the_relaxed_bare_face": "each element's outermost atom lies at a depth of 0.0 Å for O, 0.4 Å for Ba and 1.1 Å for Ge", "hse06_gap_eV": 5.51, "r2scan_rvv10_gap_without_spin_orbit_coupling_eV": 4.32, "spin_orbit_coupling_included": true, "bare_ionisation_energy_eV": 6.62, "bare_electron_affinity_eV": 1.11}, "film": {"formula": "SrMg2Sb2", "space_group": "P-3m1", "lattice_lengths_A": [4.714, 4.714, 7.824], "face": "(10-11)", "cells_in_the_ending": 1, "outer_planes_before_relaxing": "Mg, SrSb at 0.9 Å, Sb at 1.3 Å, Mg at 2.1 Å", "on_the_relaxed_bare_face": "each element's outermost atom lies at a depth of 0.0 Å for Mg, 0.4 Å for Sb and 0.8 Å for Sr", "note": "The lattice lengths are the unstrained crystal's, and the bare levels the strained film's.", "hse06_gap_eV": 1.29, "r2scan_rvv10_gap_without_spin_orbit_coupling_eV": 1.3, "spin_orbit_coupling_included": true, "bare_ionisation_energy_eV": 3.71, "bare_electron_affinity_eV": 2.41}, "fit": "2 cells of SrMg₂Sb₂(10-11) on 3 of BaGeO₃(001), with [1-210] along [100], in 78.6 Å² and 160 atoms; the film is strained by −2.5% and −3.1% in the plane and +1.2% along its normal", "values": {"valence_offset_eV": 4.48, "conduction_offset_eV": 0.27, "work_of_separation_J_per_m2": 0.69, "shortest_distance_across_A": 2.0, "interface_dipole_eV": 1.57, "alignment": "staggered (type II), with the lower conduction edge in BaGeO₃ and the higher valence edge in SrMg₂Sb₂"}, "standard_errors": {}, "definitions": {"valence_offset_eV": "The film's valence edge less the substrate's.", "conduction_offset_eV": "The film's conduction edge less the substrate's.", "work_of_separation_J_per_m2": "The energy to part the interface into two relaxed slabs, with the film still strained.", "shortest_distance_across_A": "The shortest distance between an atom of the substrate and one of the film.", "interface_dipole_eV": "How far joining raises the film's levels against the substrate's, from where a common vacuum level puts them."}, "search": ["the learned potential PET-MAD, with D3's dispersion, relaxed 32 placings, and has a work of separation of 0.81 J/m² for this one", "BaGeO₃ ends, before relaxing and in one cell of its face, in O, Ba at 0.5 Å, GeO at 1.2 Å, O at 1.6 Å", "SrMg₂Sb₂ ends, before relaxing and in one cell of its face, in Mg, SrSb at 0.9 Å, Sb at 1.3 Å, Mg at 2.1 Å"], "other_endings": [], "bonding": "shortest distance across 2.00 Å (Mg–O, the film's atom first); contacts within 1.17 times their covalent radii and 0.7 Å of both atoms' shortest: Mg–O 2.5 per nm² at 2.00–2.01 Å, Sr–O 1.3 per nm² at 2.59 Å, Sb–Ba 3.8 per nm² at 3.45–3.84 Å, Sr–Ba 1.3 per nm² at 4.08 Å", "structure": {"cell_A": [[4.594, 0.0, 0.0], [0.0, 17.1, 0.0], [0.0, 0.0, 56.0]], "symbols": "O Ba O Ge O O Ge O Ba O O Ba O Ge O O Ge O Ba O O Ba O Ge O O Ge O Ba O O Ba O Ge O O Ge O Ba O O Ba O Ge O O Ge O Ba O O Ba O Ge O O Ge O Ba O O Ba O Ge O O Ge O Ba O O Ba O Ge O O Ge O Ba O O Ba O Ge O O Ge O Ba O Mg Sb Sr Sb Mg Mg Sb Sr Sb Mg Mg Sb Sr Sb Mg Mg Sb Sr Sb Mg Mg Sb Sr Sb Mg Mg Sb Sr Sb Mg Mg Sb Sr Sb Mg Mg Sb Sr Sb Mg Mg Sb Sr Sb Mg Mg Sb Sr Sb Mg Mg Sb Sr Sb Mg Mg Sb Sr Sb Mg Mg Sb Sr Sb Mg Mg Sb Sr Sb Mg", "substrate_atoms": 90, "positions_from_the_learned_potential_A": [[1.08, 5.24, 6.63], [3.3, 1.01, 7.03], [1.07, 2.3, 7.56], [0.78, 3.98, 7.74], [3.58, 4.01, 8.08], [1.28, 4.43, 9.44], [3.06, 4.56, 9.71], [3.35, 0.57, 9.79], [1.0, 1.8, 10.51], [3.4, 3.5, 11.01], [1.17, 0.64, 12.89], [3.55, 4.67, 13.36], [1.2, 3.45, 14.02], [1.49, 1.75, 14.17], [3.27, 1.65, 14.48], [0.98, 1.2, 15.81], [3.78, 1.1, 16.13], [3.49, 5.1, 16.27], [1.26, 3.88, 16.93], [3.47, 2.21, 17.41], [1.02, 4.93, 19.46], [3.27, 1.01, 19.79], [0.93, 2.31, 20.81], [0.68, 4.02, 20.89], [3.54, 4.4, 21.3], [1.21, 4.7, 22.48], [2.92, 4.5, 23.0], [3.32, 0.37, 22.5], [0.88, 1.37, 23.37], [3.09, 2.97, 23.78], [1.08, 10.94, 6.63], [3.3, 6.71, 7.03], [1.07, 8.0, 7.56], [0.78, 9.69, 7.74], [3.58, 9.71, 8.08], [1.28, 10.13, 9.44], [3.06, 10.26, 9.71], [3.35, 6.27, 9.79], [1.0, 7.5, 10.51], [3.4, 9.2, 11.01], [1.17, 6.34, 12.89], [3.55, 10.37, 13.36], [1.2, 9.15, 14.02], [1.49, 7.45, 14.17], [3.27, 7.35, 14.48], [0.98, 6.9, 15.81], [3.78, 6.8, 16.13], [3.49, 10.8, 16.27], [1.26, 9.58, 16.93], [3.47, 7.91, 17.41], [1.2, 10.48, 19.4], [3.3, 6.62, 19.66], [1.14, 7.69, 20.67], [0.88, 9.4, 20.68], [3.69, 9.41, 20.98], [1.42, 10.02, 22.3], [3.2, 10.24, 22.5], [3.16, 5.99, 23.88], [0.8, 7.35, 23.5], [3.72, 9.46, 23.93], [1.08, 16.64, 6.63], [3.3, 12.41, 7.03], [1.07, 13.7, 7.56], [0.78, 15.39, 7.74], [3.58, 15.41, 8.08], [1.28, 15.83, 9.44], [3.06, 15.96, 9.71], [3.35, 11.97, 9.79], [1.0, 13.2, 10.51], [3.4, 14.9, 11.01], [1.17, 12.04, 12.89], [3.55, 16.07, 13.36], [1.2, 14.85, 14.02], [1.49, 13.15, 14.17], [3.27, 13.05, 14.48], [0.98, 12.6, 15.81], [3.78, 12.5, 16.13], [3.49, 16.5, 16.27], [1.26, 15.28, 16.93], [3.47, 13.61, 17.41], [1.11, 16.49, 19.37], [3.41, 12.27, 19.59], [1.18, 13.56, 20.2], [0.83, 15.23, 20.51], [3.66, 15.23, 20.85], [1.37, 15.6, 22.21], [3.16, 15.76, 22.5], [3.5, 11.92, 22.3], [1.17, 13.0, 23.0], [3.64, 14.69, 23.76], [0.21, 12.29, 49.37], [2.51, 10.85, 48.94], [0.21, 8.52, 48.55], [2.5, 6.25, 48.34], [2.51, 13.42, 47.45], [2.5, 10.45, 46.06], [0.2, 9.01, 45.23], [2.5, 6.67, 44.94], [2.5, 12.92, 44.65], [0.2, 11.49, 43.83], [0.2, 8.59, 42.38], [2.5, 7.17, 41.56], [2.5, 13.4, 41.27], [0.2, 11.09, 40.98], [2.5, 9.66, 40.16], [2.5, 6.76, 38.71], [2.5, 13.89, 37.89], [0.2, 11.57, 37.6], [2.5, 9.26, 37.32], [0.2, 7.84, 36.5], [2.5, 13.49, 35.05], [0.2, 12.06, 34.23], [2.5, 9.74, 33.94], [0.2, 7.43, 33.66], [0.2, 14.56, 32.84], [0.2, 11.66, 31.39], [2.5, 10.23, 30.57], [0.24, 7.91, 30.32], [0.13, 14.13, 29.94], [2.4, 12.71, 29.06], [2.51, 9.72, 27.81], [0.32, 8.26, 27.06], [4.41, 14.65, 26.17], [2.14, 12.13, 26.26], [4.36, 10.49, 25.52], [2.51, 3.74, 49.37], [0.21, 2.3, 48.94], [2.51, 17.07, 48.55], [0.21, 14.8, 48.34], [0.21, 4.87, 47.45], [0.21, 1.9, 46.06], [2.5, 0.46, 45.23], [0.2, 15.22, 44.94], [0.2, 4.37, 44.65], [2.5, 2.94, 43.83], [2.5, 0.04, 42.38], [0.2, 15.72, 41.56], [0.2, 4.85, 41.27], [2.5, 2.54, 40.98], [0.2, 1.11, 40.16], [0.2, 15.31, 38.71], [0.2, 5.34, 37.89], [2.5, 3.02, 37.6], [0.2, 0.71, 37.32], [2.5, 16.39, 36.5], [0.2, 4.94, 35.05], [2.5, 3.51, 34.23], [0.2, 1.19, 33.94], [2.5, 15.98, 33.66], [2.5, 6.01, 32.84], [2.5, 3.11, 31.39], [0.2, 1.68, 30.57], [2.46, 16.47, 30.1], [2.56, 5.61, 30.06], [0.28, 4.2, 29.26], [0.2, 1.25, 27.71], [2.42, 17.07, 26.66], [2.75, 6.06, 26.61], [0.5, 3.85, 26.52], [2.83, 2.63, 25.73]], "relaxed_positions_A": [[1.08, 5.24, 6.63], [3.3, 1.01, 7.03], [1.07, 2.3, 7.56], [0.78, 3.98, 7.74], [3.58, 4.01, 8.08], [1.28, 4.43, 9.44], [3.06, 4.56, 9.71], [3.35, 0.57, 9.79], [1.0, 1.8, 10.51], [3.4, 3.5, 11.01], [1.17, 0.64, 12.89], [3.55, 4.67, 13.36], [1.2, 3.45, 14.02], [1.49, 1.75, 14.17], [3.27, 1.65, 14.48], [0.98, 1.2, 15.81], [3.78, 1.1, 16.13], [3.49, 5.1, 16.27], [1.26, 3.88, 16.93], [3.47, 2.21, 17.41], [1.02, 4.93, 19.35], [3.25, 0.99, 19.79], [0.97, 2.22, 20.61], [0.69, 3.92, 20.71], [3.51, 4.14, 21.05], [1.18, 4.53, 22.32], [2.94, 4.46, 22.75], [3.33, 0.4, 22.46], [0.88, 1.44, 23.33], [3.12, 3.04, 23.71], [1.08, 10.94, 6.63], [3.3, 6.71, 7.03], [1.07, 8.0, 7.56], [0.78, 9.69, 7.74], [3.58, 9.71, 8.08], [1.28, 10.13, 9.44], [3.06, 10.26, 9.71], [3.35, 6.27, 9.79], [1.0, 7.5, 10.51], [3.4, 9.2, 11.01], [1.17, 6.34, 12.89], [3.55, 10.37, 13.36], [1.2, 9.15, 14.02], [1.49, 7.45, 14.17], [3.27, 7.35, 14.48], [0.98, 6.9, 15.81], [3.78, 6.8, 16.13], [3.49, 10.8, 16.27], [1.26, 9.58, 16.93], [3.47, 7.91, 17.41], [1.2, 10.51, 19.36], [3.32, 6.63, 19.77], [1.13, 7.73, 20.6], [0.88, 9.43, 20.66], [3.69, 9.48, 20.95], [1.43, 10.05, 22.27], [3.2, 10.27, 22.49], [3.24, 6.09, 23.23], [0.86, 7.34, 23.53], [3.73, 9.47, 23.91], [1.08, 16.64, 6.63], [3.3, 12.41, 7.03], [1.07, 13.7, 7.56], [0.78, 15.39, 7.74], [3.58, 15.41, 8.08], [1.28, 15.83, 9.44], [3.06, 15.96, 9.71], [3.35, 11.97, 9.79], [1.0, 13.2, 10.51], [3.4, 14.9, 11.01], [1.17, 12.04, 12.89], [3.55, 16.07, 13.36], [1.2, 14.85, 14.02], [1.49, 13.15, 14.17], [3.27, 13.05, 14.48], [0.98, 12.6, 15.81], [3.78, 12.5, 16.13], [3.49, 16.5, 16.27], [1.26, 15.28, 16.93], [3.47, 13.61, 17.41], [1.11, 16.45, 19.3], [3.41, 12.27, 19.64], [1.17, 13.56, 20.15], [0.84, 15.22, 20.48], [3.67, 15.22, 20.84], [1.39, 15.62, 22.16], [3.17, 15.79, 22.49], [3.48, 11.96, 22.3], [1.15, 13.05, 23.05], [3.64, 14.74, 23.76], [0.18, 12.38, 49.43], [2.48, 10.94, 49.0], [0.18, 8.61, 48.6], [2.48, 6.34, 48.4], [2.48, 13.51, 47.51], [2.47, 10.54, 46.12], [0.17, 9.1, 45.28], [2.47, 6.76, 44.99], [2.47, 13.01, 44.7], [0.17, 11.58, 43.88], [0.17, 8.68, 42.43], [2.47, 7.26, 41.61], [2.47, 13.49, 41.32], [0.17, 11.18, 41.04], [2.47, 9.75, 40.22], [2.47, 6.85, 38.77], [2.47, 13.98, 37.95], [0.17, 11.66, 37.66], [2.47, 9.35, 37.37], [0.17, 7.93, 36.56], [2.47, 13.58, 35.1], [0.17, 12.15, 34.28], [2.47, 9.83, 34.0], [0.17, 7.52, 33.71], [0.17, 14.65, 32.89], [0.17, 11.75, 31.44], [2.47, 10.32, 30.62], [0.21, 8.01, 30.41], [0.1, 14.21, 29.94], [2.37, 12.79, 29.11], [2.47, 9.82, 27.86], [0.27, 8.36, 27.08], [4.37, 14.73, 26.25], [2.11, 12.19, 26.25], [4.32, 10.55, 25.5], [2.48, 3.83, 49.43], [0.18, 2.39, 49.0], [2.48, 17.16, 48.6], [0.18, 14.89, 48.4], [0.18, 4.96, 47.51], [0.18, 1.99, 46.12], [2.47, 0.55, 45.28], [0.17, 15.31, 44.99], [0.17, 4.46, 44.7], [2.47, 3.03, 43.88], [2.47, 0.13, 42.43], [0.17, 15.81, 41.61], [0.17, 4.94, 41.32], [2.47, 2.63, 41.04], [0.17, 1.2, 40.22], [0.17, 15.4, 38.77], [0.17, 5.43, 37.95], [2.47, 3.11, 37.66], [0.17, 0.8, 37.37], [2.47, 16.48, 36.56], [0.17, 5.03, 35.1], [2.47, 3.6, 34.28], [0.17, 1.28, 34.0], [2.47, 16.07, 33.71], [2.47, 6.1, 32.89], [2.47, 3.2, 31.44], [0.17, 1.77, 30.62], [2.43, 16.54, 30.2], [2.54, 5.68, 30.14], [0.26, 4.27, 29.3], [0.16, 1.36, 27.73], [2.38, 17.2, 26.6], [2.66, 6.17, 27.0], [0.45, 4.01, 26.46], [2.8, 2.78, 25.66]], "largest_force_eV_per_A": 0.039}, "run_times": ["structure search with the learned potential PET-MAD and D3 (160 atoms): 359 s on 16 vCPUs (AMD EPYC).", "r²SCAN+rVV10 potentials and edges of a bulk crystal in our DFT code, 2 runs (5 to 20 atoms): 6 to 19 s each on 16 vCPUs (AMD EPYC).", "HSE06 band edges of a bulk crystal in our DFT code (20 atoms): 12 s on 60 vCPUs (AMD EPYC).", "HSE06 band edges of a bulk crystal in our DFT code (5 atoms): 12 s on 16 vCPUs (AMD EPYC).", "r²SCAN+rVV10 relaxation of a slab in our DFT code, 3 runs (70 to 160 atoms): 99 to 2,169 s each on 16 vCPUs (AMD EPYC, Intel Xeon).", "r²SCAN+rVV10 single point of a slab in our DFT code, 3 runs (70 to 160 atoms): 73 to 356 s each on 16 vCPUs (Intel Xeon)."]}